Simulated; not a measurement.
{"formula": "Y3Mg2Sb3O14", "space_group": "R-3m", "property": "band gap", "method": {"name": "HSE06, without phonons or spin–orbit coupling, but for the values that name the coupling", "program": "dft"}, "notes": ["The change that spin–orbit coupling makes to the gap is from HSE06 made self-consistent with it.", "Coordinates of k are in the reciprocal axes of the conventional cell."], "structure": {"cell": {"a": 7.315, "c": 17.252}, "sites": [["Y", "9d", 0.5, 0, 0.5], ["Mg", "3a", 0, 0, 0], ["Mg", "3b", 0, 0, 0.5], ["Sb", "9e", 0.5, 0, 0], ["O", "6c", 0, 0, 0.1168], ["O", "18h", 0.136, 0.864, 0.6891], ["O", "18h", 0.146, 0.854, 0.4444]], "relaxed_in": "r²SCAN", "starting_structure": "a guess, made by putting other elements into another crystal's structure, and relaxing or resizing it with learned potentials"}, "values": {"band_gap_eV": 4.88, "gap_type": "indirect, but nearly direct", "valence_top_at": "zone-boundary point k = (0, 0, 1.5)", "conduction_bottom_at": "Γ", "least_direct_gap_eV": 4.89, "least_direct_gap_at": "Γ", "band_gap_with_spin_orbit_eV": 4.88, "gap_type_with_spin_orbit": "direct, or nearly so", "least_direct_gap_with_spin_orbit_eV": 4.88}, "ground_state": {"method": "r²SCAN", "program": "dft", "energy_above_hull_meV_per_atom": 0, "band_gap_eV": 3.87, "band_gap_with_spin_orbit_eV": 3.88, "magnetic_order": "none"}, "notes_on_the_results": {"on_the_method": {"known_error": "In our tests on crystals other than halides to which it gave 4 to 6 eV, HSE06 missed 14 measured band gaps by 0.4 eV on average, nearly always too narrow, and 28 edges of absorption by as much, either way."}}, "run_times": {"this_property": ["HSE06 single point with band energies, 2 runs (22 atoms): 18 s (16 k-points, bands at 1 k-point) and 26 s (3×3×3 k-mesh, bands at 3 k-points) on 16 vCPUs (AMD EPYC).", "HSE06+SOC single point with band energies (22 atoms, 16 k-points, bands at 1 k-point): 71 s on 32 vCPUs (AMD EPYC).", "Together these used 50 vCPU-minutes."]}}